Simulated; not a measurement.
{"formula": "Y5TiAs6", "space_group": "C2/m", "property": "orbital make-up of the electronic states", "method": {"name": "r²SCAN, with Löwdin's projections of the states", "program": "our DFT code", "known_error": "In our tests on 61 crystals, our DFT code and VASP agreed within 0.05 eV on a centre and 1 point on a share nine times in ten, but another choice of orbitals often changes a share by 10 to 60% of itself, and typically moves a centre by 0.1 eV, or by 0.3 for an early metal's d and 0.7 for a metal's p."}, "notes": ["Our DFT code projects the states on free atoms' orbitals, made orthogonal by Löwdin's method, and our own script averages over energy, so counts and shares are approximate.", "A shell's centre is the mean energy of the middle 80% of its filled states, over all its element's atoms, and its marks are the means around their 10% and 90% points. Its count includes its share of the bonds, so a formally empty shell has one too.", "Energies are from the Fermi level, and states are counted down to −17 eV. A shell may have gaps between its marks, so its centre is a mean and needn't be a level. Weight in a distant band can pull a mark far out, and the centre too.", "Densities of states are of both spins, and are converged to about 5%, except beside narrow peaks and in dips. Those at the Fermi level are averaged over about 0.1 eV, so beside a steep edge they take in its tail.", "The rest of the states lies in shells that aren't named, such as most elements' outer s, or in no orbital, as between the atoms. Most metals' empty p shells aren't projected on, so their neighbours' counts and shares take in part of that weight.", "The d shell of Y is wide enough to take in part of the neighbours' states, so its weight in the filled states and at the Fermi level can be too high."], "values": {"filled_shells": {"Y 4d": {"electrons_per_atom": 2.0, "centre_eV": null, "lower_mark_eV": null, "upper_mark_eV": -1.4}, "Ti 3d": {"electrons_per_atom": 2.7, "centre_eV": -2.52, "lower_mark_eV": -5.2, "upper_mark_eV": -0.5}, "As 4s": {"electrons_per_atom": 1.5, "centre_eV": -10.9, "lower_mark_eV": -11.4, "upper_mark_eV": -10.2}, "As 4p": {"electrons_per_atom": 4.0, "centre_eV": -2.85, "lower_mark_eV": -4.3, "upper_mark_eV": -1.6}}, "states_at_the_fermi_level_per_eV_per_atom": 0.25, "mean_states_per_eV_per_atom_in_ranges_from_the_fermi_level": {"−1.5 to 0 eV": 0.18, "−0.3 to 0 eV": 0.18, "0 to 0.3 eV": 0.43, "0 to 1.5 eV": 0.63}, "shares_at_the_fermi_level_percent": {"Ti 3d": 44, "Y 4d": 37, "As 4p": 15, "the rest": 3}, "states_at_the_fermi_level_per_eV_per_atom_of_its_element": {"Y 4d": 0.22, "Ti 3d": 1.33, "As 4s": 0.002, "As 4p": 0.075}}, "structure": {"cell": {"a": 6.999, "b": 12.112, "c": 6.998, "beta": 109.58}, "sites": [["Y", "2a", 0, 0, 0], ["Y", "4g", 0, 0.3296, 0], ["Y", "4h", 0, 0.1655, 0.5], ["Ti", "2d", 0, 0.5, 0.5], ["As", "4i", 0.2638, 0, 0.7421], ["As", "8j", 0.2382, 0.3411, 0.739]], "relaxed_in": "r²SCAN", "starting_structure": "a guess, made by putting other elements into a known structure and scaling its cell"}, "ground_state": {"method": "r²SCAN", "program": "our DFT code", "energy_above_hull_meV_per_atom": 65, "magnetic_order": "none"}, "notes_on_the_results": {"notes": ["Part of Y 4d lies far down, among the s bands, which pull its lower mark down to −9.6 eV, and can pull its centre too, which comes out at −3.29 eV, so neither is given as a value.", "Within 1.5 eV of the Fermi level the density of states, per eV and atom and averaged over about 0.1 eV, is highest (1.22) at +1.25 eV. Within 1.5 eV of the Fermi level it is lowest (0.039) at +0.85 eV."]}, "run_times": {"this_property": ["Our DFT code, r²SCAN single point with density of states (12 atoms, 6×6×6 k-mesh, 1,440-point k-mesh for the density of states): 60 s on 16 vCPUs (AMD EPYC)."]}}